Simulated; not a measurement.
{"formula": "KTlBeF6", "space_group": "P2_1/m", "property": "effective masses", "method": {"name": "r²SCAN without spin–orbit coupling or phonons, as the bare bands' conductivity masses, averaged over each edge's carriers at 300 K", "program": "The DFT code and BoltzTraP2 26.3.1", "known_error": "We have no test on bands as narrow as its holes', whose masses depend strongly on the functional, and whose real carriers often hop as small polarons, while in our tests the electrons' masses of 12 semiconductors were 8% off HSE06's."}, "notes": ["A carrier's mass is the harmonic mean over directions.", "The distance to the next band is the least at one k-point, among the states within 0.1 eV of the edge.", "Coordinates of k are in the reciprocal axes of the conventional cell.", "The remaining notes are on the crystal's structure and ground state.", "The gap of a halide in r²SCAN is typically 25 to 35% too narrow, by our tests."], "values": {"electron_mass_mₑ": 0.88, "electron_masses_by_direction_mₑ": {"along b": 0.62, "at 7° from the normal to the ab plane": 1.1, "at 7° from a": 1.2}, "electron_density_of_states_mass_mₑ": 0.88, "effective_density_of_conduction_states_at_300_K_per_cm3": 2.1e+19, "conduction_bottom_at": "Γ", "distance_to_the_next_conduction_band_eV": 1.54, "hole_mass_mₑ": 10, "hole_masses_by_direction_mₑ": {"along b": 7.8, "at 7° from a": 8.6, "at 7° from the normal to the ab plane": 20}, "hole_density_of_states_mass_mₑ": 13, "effective_density_of_valence_states_at_300_K_per_cm3": 1.1e+21, "valence_top_at": "zone-boundary point k = (0.5, 0, 0)", "distance_to_the_next_valence_band_eV": 0.0}, "structure": {"cell": {"a": 6.363, "b": 5.773, "c": 6.782, "beta": 112.68}, "sites": [["K", "2e", 0.064, 0.25, 0.2096], ["Tl", "2e", 0.3883, 0.25, 0.8231], ["Be", "2e", 0.7612, 0.25, 0.5352], ["F", "2e", 0.5353, 0.25, 0.5657], ["F", "2e", 0.9712, 0.25, 0.7485], ["F", "4f", 0.222, 0.5345, 0.5978], ["F", "4f", 0.3192, 0.0008, 0.0431]], "relaxed_in": "r²SCAN", "starting_structure": "a guess, made by putting other elements into another crystal's structure, and relaxing or resizing it with learned potentials"}, "ground_state": {"method": "r²SCAN", "program": "dft", "energy_above_hull_meV_per_atom": 0, "magnetic_order": "none"}, "run_times": {"this_property": ["r²SCAN single point with band energies, 5 runs (18 atoms, 40 k-points): from 9 s (bands at 115 k-points) to 26 s (bands at 320 k-points) on 16 vCPUs, summing to 73 s.", "r²SCAN single point with band energies (18 atoms, 40 k-points, bands at 1 k-point): 18 s on 4 vCPUs (AMD EPYC).", "BoltzTraP2, band interpolation and Boltzmann transport (18 atoms, 12 bands, 357 irreducible k-points): 11 s on 4 vCPUs (AMD EPYC).", "Together these used 21 vCPU-minutes."]}}